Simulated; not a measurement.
{"series": "Selective deposition: Hf(OtBu)₄ [tetrakis(tert-butoxo)hafnium] on a layer of each inhibitor on amorphous SiO₂ with 4.1 OH per nm²", "what_changes": "the inhibitor", "about": "These values are gathered from the members' own records, and the series may have further members that aren't given here. A pair of members is compared in the methods that have both. The methods disagree on it if two put it in opposite orders, each by more than any stated margin, and it's otherwise too close to tell if one is within that margin. Signs are counted likewise. A percentage is null where the mean size is within the margin. Agreement between methods doesn't show that they're right.", "quantities": [{"quantity": "the whole precursor's adsorption energy on the full layer, in eV", "methods_and_checks": ["Plane-wave PAW DFT on slabs in the DFT code. Learned potentials proposed the structures, r²SCAN+rVV10 converged them, and any other method is a single point on those. Energies have no zero-point terms. Each member has the fastest of its searched reactions, by transition-state theory at 250 °C and 10 Pa, so the sort can change along the series. A product can fall back until its by-product leaves, or until a further step uses it up, which is assumed to take a second. An H atom that splits off an arriving molecule on a metal is assumed not to return. The layer is one packing in a small periodic cell, on an ideal slab, and a missing molecule repeats in every cell. A real layer has a range of gaps, and boundaries and dirt, and can spread aside to make room. A co-reactant can also change it, as by hydrolysing a silane's remaining ligands. So these numbers don't say whether a real film grows. No barrier in a layer has been checked against a measurement. Forty cases on layers were searched again, from another seed and with twice the effort. In r²SCAN+rVV10, 76 bound states moved by 0.06 eV on average (5% of the binding), and three were lower by 0.2 to 0.9 eV. 126 reactions' tops moved by 0.15 eV (13% of their mean distance from the gas's level): 12 were lower by 0.2 to 1.3 eV, and 14 higher by 0.2 to 1.0. So the fastest rate at 250 °C moved over a hundredfold on 17 of 75 faces. Both searches share their potentials and their rules for sites, and can miss the same path. These are calculated steps on ideal slabs, and no forecast of whether or where a film grows, even where the methods agree. A rule that we built on such steps called 22 of 50 published cases of selective deposition rightly (44%), where always saying “no selectivity” gets 25."], "members": [{"member": "AcOH [acetic acid]", "r²SCAN+rVV10": -1.23, "rev-vdW-DF2": -0.99, "optB88-vdW": -1.58, "HSE06-D3(BJ)": -1.18, "ωB97M-V": -1.35}, {"member": "BuPO₃H₂ [butylphosphonic acid]", "r²SCAN+rVV10": -1.07, "rev-vdW-DF2": -1.03, "optB88-vdW": -1.55, "HSE06-D3(BJ)": -1.1, "ωB97M-V": -1.18}, {"member": "SiMe₂(NMe₂)₂ [bis(dimethylamino)dimethylsilane]", "r²SCAN+rVV10": -0.95, "rev-vdW-DF2": -0.86, "optB88-vdW": -1.36, "HSE06-D3(BJ)": -1.0, "ωB97M-V": -1.08}, {"member": "SiMe₃(NMe₂) [(dimethylamino)trimethylsilane]", "r²SCAN+rVV10": -0.82, "rev-vdW-DF2": -0.74, "optB88-vdW": -1.2, "HSE06-D3(BJ)": -0.89, "ωB97M-V": -0.94}]}, {"quantity": "the energy of the fastest reaction's top on the full layer, from the reactants, in eV", "methods_and_checks": ["Plane-wave PAW DFT on slabs in the DFT code. Learned potentials proposed the structures, r²SCAN+rVV10 converged them, and any other method is a single point on those. Energies have no zero-point terms. Each member has the fastest of its searched reactions, by transition-state theory at 250 °C and 10 Pa, so the sort can change along the series. A product can fall back until its by-product leaves, or until a further step uses it up, which is assumed to take a second. An H atom that splits off an arriving molecule on a metal is assumed not to return. The layer is one packing in a small periodic cell, on an ideal slab, and a missing molecule repeats in every cell. A real layer has a range of gaps, and boundaries and dirt, and can spread aside to make room. A co-reactant can also change it, as by hydrolysing a silane's remaining ligands. So these numbers don't say whether a real film grows. No barrier in a layer has been checked against a measurement. Forty cases on layers were searched again, from another seed and with twice the effort. In r²SCAN+rVV10, 76 bound states moved by 0.06 eV on average (5% of the binding), and three were lower by 0.2 to 0.9 eV. 126 reactions' tops moved by 0.15 eV (13% of their mean distance from the gas's level): 12 were lower by 0.2 to 1.3 eV, and 14 higher by 0.2 to 1.0. So the fastest rate at 250 °C moved over a hundredfold on 17 of 75 faces. Both searches share their potentials and their rules for sites, and can miss the same path. These are calculated steps on ideal slabs, and no forecast of whether or where a film grows, even where the methods agree. A rule that we built on such steps called 22 of 50 published cases of selective deposition rightly (44%), where always saying “no selectivity” gets 25."], "members": [{"member": "AcOH [acetic acid]", "note": "O–H* + Hf(OtBu)₄ → O–Hf(OtBu)₃* + tBuOH. ", "r²SCAN+rVV10": -0.45, "rev-vdW-DF2": -0.17, "optB88-vdW": -0.86, "HSE06-D3(BJ)": -0.2, "ωB97M-V": -0.63}, {"member": "BuPO₃H₂ [butylphosphonic acid]", "note": "[C₄H₉O₃P]H* + Hf(OtBu)₄ → [C₄H₉O₃P]Hf(OtBu)₃* + tBuOH, where the inhibitor's group is in square brackets. Its top is a constrained structure, and no saddle.", "r²SCAN+rVV10": -0.69, "rev-vdW-DF2": -0.23, "optB88-vdW": -1.06, "HSE06-D3(BJ)": -0.38, "ωB97M-V": -1.03}, {"member": "SiMe₂(NMe₂)₂ [bis(dimethylamino)dimethylsilane]", "note": "O–H* + Hf(OtBu)₄ → O–Hf(OtBu)₃* + tBuOH.", "r²SCAN+rVV10": 0.63, "rev-vdW-DF2": 1.0, "optB88-vdW": 0.24, "HSE06-D3(BJ)": 0.87, "ωB97M-V": 0.24}, {"member": "SiMe₃(NMe₂) [(dimethylamino)trimethylsilane]", "note": "O–H* + Hf(OtBu)₄ → O–Hf(OtBu)₃* + tBuOH. Its top is a constrained structure, and no saddle.", "r²SCAN+rVV10": 1.28, "rev-vdW-DF2": 1.7, "optB88-vdW": 0.98, "HSE06-D3(BJ)": 1.52, "ωB97M-V": 0.84}]}, {"quantity": "the whole precursor's adsorption energy on the layer with one molecule missing, in eV", "methods_and_checks": ["Plane-wave PAW DFT on slabs in the DFT code. Learned potentials proposed the structures, r²SCAN+rVV10 converged them, and any other method is a single point on those. Energies have no zero-point terms. Each member has the fastest of its searched reactions, by transition-state theory at 250 °C and 10 Pa, so the sort can change along the series. A product can fall back until its by-product leaves, or until a further step uses it up, which is assumed to take a second. An H atom that splits off an arriving molecule on a metal is assumed not to return. The layer is one packing in a small periodic cell, on an ideal slab, and a missing molecule repeats in every cell. A real layer has a range of gaps, and boundaries and dirt, and can spread aside to make room. A co-reactant can also change it, as by hydrolysing a silane's remaining ligands. So these numbers don't say whether a real film grows. No barrier in a layer has been checked against a measurement. Forty cases on layers were searched again, from another seed and with twice the effort. In r²SCAN+rVV10, 76 bound states moved by 0.06 eV on average (5% of the binding), and three were lower by 0.2 to 0.9 eV. 126 reactions' tops moved by 0.15 eV (13% of their mean distance from the gas's level): 12 were lower by 0.2 to 1.3 eV, and 14 higher by 0.2 to 1.0. So the fastest rate at 250 °C moved over a hundredfold on 17 of 75 faces. Both searches share their potentials and their rules for sites, and can miss the same path. These are calculated steps on ideal slabs, and no forecast of whether or where a film grows, even where the methods agree. A rule that we built on such steps called 22 of 50 published cases of selective deposition rightly (44%), where always saying “no selectivity” gets 25."], "members": [{"member": "AcOH [acetic acid]", "r²SCAN+rVV10": -1.13, "rev-vdW-DF2": -0.92, "optB88-vdW": -1.45, "HSE06-D3(BJ)": -1.09, "ωB97M-V": -1.22}, {"member": "BuPO₃H₂ [butylphosphonic acid]", "r²SCAN+rVV10": -1.21, "rev-vdW-DF2": -0.84, "optB88-vdW": -1.73, "HSE06-D3(BJ)": -1.07, "ωB97M-V": -1.55}, {"member": "SiMe₂(NMe₂)₂ [bis(dimethylamino)dimethylsilane]", "r²SCAN+rVV10": -1.07, "rev-vdW-DF2": -0.9, "optB88-vdW": -1.53, "HSE06-D3(BJ)": -1.12, "ωB97M-V": -1.25}, {"member": "SiMe₃(NMe₂) [(dimethylamino)trimethylsilane]", "r²SCAN+rVV10": -0.96, "rev-vdW-DF2": -0.82, "optB88-vdW": -1.38, "HSE06-D3(BJ)": -1.01, "ωB97M-V": -1.14}]}, {"quantity": "the energy of the fastest reaction's top on the layer with one molecule missing, from the reactants, in eV", "methods_and_checks": ["Plane-wave PAW DFT on slabs in the DFT code. Learned potentials proposed the structures, r²SCAN+rVV10 converged them, and any other method is a single point on those. Energies have no zero-point terms. Each member has the fastest of its searched reactions, by transition-state theory at 250 °C and 10 Pa, so the sort can change along the series. A product can fall back until its by-product leaves, or until a further step uses it up, which is assumed to take a second. An H atom that splits off an arriving molecule on a metal is assumed not to return. The layer is one packing in a small periodic cell, on an ideal slab, and a missing molecule repeats in every cell. A real layer has a range of gaps, and boundaries and dirt, and can spread aside to make room. A co-reactant can also change it, as by hydrolysing a silane's remaining ligands. So these numbers don't say whether a real film grows. No barrier in a layer has been checked against a measurement. Forty cases on layers were searched again, from another seed and with twice the effort. In r²SCAN+rVV10, 76 bound states moved by 0.06 eV on average (5% of the binding), and three were lower by 0.2 to 0.9 eV. 126 reactions' tops moved by 0.15 eV (13% of their mean distance from the gas's level): 12 were lower by 0.2 to 1.3 eV, and 14 higher by 0.2 to 1.0. So the fastest rate at 250 °C moved over a hundredfold on 17 of 75 faces. Both searches share their potentials and their rules for sites, and can miss the same path. These are calculated steps on ideal slabs, and no forecast of whether or where a film grows, even where the methods agree. A rule that we built on such steps called 22 of 50 published cases of selective deposition rightly (44%), where always saying “no selectivity” gets 25."], "members": [{"member": "AcOH [acetic acid]", "note": "O–H* + Hf(OtBu)₄ → O–Hf(OtBu)₃* + tBuOH.", "r²SCAN+rVV10": -0.86, "rev-vdW-DF2": -0.55, "optB88-vdW": -1.24, "HSE06-D3(BJ)": -0.72, "ωB97M-V": -0.96}, {"member": "BuPO₃H₂ [butylphosphonic acid]", "note": "[C₄H₉O₃P]H* + Hf(OtBu)₄ → [C₄H₉O₃P]Hf(OtBu)₃* + tBuOH, where the inhibitor's group is in square brackets. It's taken to have no barrier, which DFT didn't test."}, {"member": "SiMe₂(NMe₂)₂ [bis(dimethylamino)dimethylsilane]", "note": "O–H* + Hf(OtBu)₄ → O–Hf(OtBu)₃* + tBuOH.", "r²SCAN+rVV10": -0.49, "rev-vdW-DF2": -0.22, "optB88-vdW": -0.93, "HSE06-D3(BJ)": -0.48, "ωB97M-V": -0.74}, {"member": "SiMe₃(NMe₂) [(dimethylamino)trimethylsilane]", "note": "O–H* + Hf(OtBu)₄ → O–Hf(OtBu)₃* + tBuOH.", "r²SCAN+rVV10": -0.31, "rev-vdW-DF2": -0.01, "optB88-vdW": -0.72, "HSE06-D3(BJ)": -0.22, "ωB97M-V": -0.52}]}]}